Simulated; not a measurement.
{"formula": "Ba4Ir3NbO12", "space_group": "R-3m", "property": "infrared spectrum", "method": {"name": "r²SCAN, from the harmonic vibrations at Γ and the Born charges", "program": "dft", "known_error": "In our tests of r²SCAN on 200 measured infrared and Raman lines of 41 crystals, half of the frequencies were within 1.6% and nine in ten within 7%, soft ones worst, but no intensity was compared with a measurement."}, "notes": ["By symmetry, the optical modes are 7A1g + 9Eg, seen in Raman spectra alone; 8A2u + 10Eu, seen in infrared spectra alone; and 2A1u + 2A2g, seen in neither.", "Only a few kinds of bond are examined in naming a mode's motion, so it may also stretch others.", "The lines are at their harmonic, transverse frequencies. Stability away from Γ wasn't calculated. Intensities are areas, averaged over directions and for a mole of the formula as it's written. A relative one has the largest as 100, and is null where symmetry forbids the line. Brackets give the direction of the field that is absorbed. Only the main shares of the kinetic energy are given.", "The values leave out spin–orbit coupling."], "caution": "Some of these results are doubtful; see the notes after them.", "values": {"infrared_active_lines": 18, "strongest_line_cm-1": null}, "structure": {"cell": {"a": 5.784, "c": 28.605}, "sites": [["Ba", "6c", 0, 0, 0.2143], ["Ba", "6c", 0, 0, 0.3707], ["Ir", "3a", 0, 0, 0], ["Ir", "6c", 0, 0, 0.0877], ["Nb", "3b", 0, 0, 0.5], ["O", "18h", 0.1599, 0.8401, 0.9563], ["O", "18h", 0.1637, 0.8363, 0.5394]], "relaxed_in": "r²SCAN", "starting_structure": "a guess, made by putting other elements into another crystal's structure, and relaxing or resizing it with learned potentials"}, "ground_state": {"method": "r²SCAN", "program": "dft", "energy_above_hull_meV_per_atom": 0, "magnetic_order": "none"}, "notes_on_the_results": {"notes": ["In r²SCAN the gap is only 0.28 eV, under the 0.3 eV that we ask of an infrared spectrum. So the spectrum's numbers are only as calculated, and none but the number of lines counts as a value.", "The Born charges, as means over directions and each element's atoms, are 3.01 for Ba, 2.25 for Ir, 10.33 for Nb and −2.43 for O. A line's dipole needn't follow from the mean Born charges, since their principal values run from 2.14 to 3.43 for Ba, from −1.53 to 11.03 for Ir, from 8.91 to 13.18 for Nb and from −6.26 to −1.03 for O.", "The remaining notes are on the crystal's structure and ground state.", "In r²SCAN, a gap as narrow as this crystal's is often half the real one, or less."]}, "run_times": {"this_property": ["r²SCAN DFPT Γ-point phonons, permittivity and Born charges with their ground state (20 atoms, 196 k-points, further k-points of its own for the field's response): 1.9 min on 16 vCPUs (AMD EPYC)."]}}